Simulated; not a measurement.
{"series": "The 180° wall on (100), with the tetragonal pattern reversed and the polar layers in register, moving so that the threefold oxygens pass through the cations' plane, into the next tetrahedron along c, in HfO₂, on its own relaxed lattice, with a defect at (0, 0, 0) and (0.25, −0.25, 0.25) of the non-polar parent's cell, in a supercell of 192 sites", "what_changes": "the defect", "about": "These values are gathered from the members' own records, and the series may have further members that aren't given here. A pair of members is compared in the methods that have both. The methods disagree on it if two put it in opposite orders, each by more than any stated margin, and it's otherwise too close to tell if one is within that margin. Signs are counted likewise. A percentage is null where the mean size is within the margin. Agreement between methods doesn't show that they're right.", "quantities": [{"quantity": "the defect's binding energy to the wall, in eV", "methods_and_checks": ["Plane-wave PAW DFT at 0 K in the DFT code. The structures are r²SCAN+rVV10's, and the other methods are single points on those, scaled to their own lattices. No measured binding energy was found. In cells of 1.5 to 2.25 times the area, those of 54 cases in wurtzites changed on average by 7% of their mean size (one more took another form), three in PbTiO₃ by 27% and nine in HfO₂ by 23%."], "members": [{"member": "Al in place of Hf paired with a vacancy of O, with a charge of +1", "note": "In 1 of the 6 relaxed structures, which are marked below, a host atom lies over 1 Å from its place in the clean cell, so the defect has changed its form there. Any value that rests on them includes that change, which in so narrow a cell can take in a whole layer of oxygen. Such a layer can be half reversed, so the wall's stated distances are then only nominal, a lower form at one place may have been refused as another's, and one step's barrier isn't like for like with other defects'. From 3 of its places all or part of the flat wall leant or moved, as it relaxed or in the search for lower forms. At its lowest place the wall is partway through a step. Holding it there costs more for a larger area, so the binding depends on the defects' spacing.", "r²SCAN+rVV10": 1.037, "r²SCAN": 1.092, "PBEsol": 0.989, "LDA": 0.954, "HSE06": 1.139}, {"member": "Gd in place of Hf paired with a vacancy of O, with a charge of +1", "note": "In 1 of the 9 states, which are marked below, an atom has entered the vacancy's cage of counter-ions or gone over halfway to its site, or lies over 1.8 Å off the clean wall's path. Their energies include that hop, so no binding, barrier or difference between the domains is given that would rest on them. At 3 of its places the flat wall was no minimum, and all or part of it moved with no barrier.", "r²SCAN+rVV10": 1.382, "r²SCAN": 1.432, "PBEsol": 1.294, "LDA": 1.278, "HSE06": 1.498}, {"member": "La in place of Hf paired with a vacancy of O, with a charge of +1", "note": "In 1 of the 9 states, which are marked below, an atom has entered the vacancy's cage of counter-ions or gone over halfway to its site, or lies over 1.8 Å off the clean wall's path. Their energies include that hop, so no binding, barrier or difference between the domains is given that would rest on them. Deep in B the search also found a form that is 0.32 eV lower in r²SCAN+rVV10. It isn't counted, since an atom had hopped or too much of the host had moved, so the form that is counted is only metastable. At 3 of its places the flat wall was no minimum, and all or part of it moved with no barrier.", "r²SCAN+rVV10": 1.427, "r²SCAN": 1.501, "PBEsol": 1.363, "LDA": 1.337, "HSE06": 1.602}, {"member": "Si in place of Hf paired with a vacancy of O, neutral", "note": "Deep in B the defect shifted 1 of the rows beside it by over a third of a reversal. The defect's own distortion blurs where the wall lies, so the wall's places are only numbered, as the bands join them. A wall can slide as it relaxes, and several starts can end as one, so the numbered places needn't be those where it was put, nor evenly spaced. At its lowest place the wall is partway through a step. Holding it there costs more for a larger area, so the binding depends on the defects' spacing.", "r²SCAN+rVV10": 0.631, "r²SCAN": 0.642, "PBEsol": 0.736, "LDA": 0.701, "HSE06": 0.614}, {"member": "Sr in place of Hf paired with a vacancy of O, neutral", "note": "At 3 of its places the flat wall was no minimum, and all or part of it moved with no barrier.", "r²SCAN+rVV10": 1.281, "r²SCAN": 1.35, "PBEsol": 1.216, "LDA": 1.193, "HSE06": 1.434}, {"member": "Ta in place of Hf paired with N in place of O, neutral", "note": "From 1 of its places all or part of the flat wall leant or moved, as it relaxed or in the search for lower forms.", "r²SCAN+rVV10": 0.094, "r²SCAN": 0.109, "PBEsol": 0.089, "LDA": 0.073, "HSE06": 0.116}, {"member": "Y in place of Hf paired with a vacancy of O, with a charge of +1", "note": "In 1 of the 11 states, which are marked below, an atom has entered the vacancy's cage of counter-ions or gone over halfway to its site, or lies over 1.8 Å off the clean wall's path. Their energies include that hop, so no binding, barrier or difference between the domains is given that would rest on them. In 1 of the 7 relaxed structures, which are marked below, a host atom lies over 1 Å from its place in the clean cell, so the defect has changed its form there. Any value that rests on them includes that change, which in so narrow a cell can take in a whole layer of oxygen. Such a layer can be half reversed, so the wall's stated distances are then only nominal, a lower form at one place may have been refused as another's, and one step's barrier isn't like for like with other defects'. At 1 of its places the flat wall was no minimum, and all or part of it moved with no barrier. At its lowest place the wall is partway through a step. Holding it there costs more for a larger area, so the binding depends on the defects' spacing.", "r²SCAN+rVV10": 1.364, "r²SCAN": 1.412, "PBEsol": 1.278, "LDA": 1.265, "HSE06": 1.472}], "agreement": {"margin": 0.02, "all methods": {"on_each_member's_sign": {"agree": 7, "disagree": 0}, "on_each_pair's_order": {"agree": 20, "disagree": 0, "too_close_to_tell": 1}}, "r²SCAN against r²SCAN+rVV10": {"on_each_member's_sign": {"agree": 7, "disagree": 0}, "on_each_pair's_order": {"agree": 20, "disagree": 0, "too_close_to_tell": 1}, "mean_difference": 0.046, "mean_absolute_difference_as_percent_of_the_mean_size": 4.5, "mean_absolute_difference_in_changes_between_members_as_percent_of_their_mean_size": 5.2}, "PBEsol against r²SCAN+rVV10": {"on_each_member's_sign": {"agree": 7, "disagree": 0}, "on_each_pair's_order": {"agree": 20, "disagree": 0, "too_close_to_tell": 1}, "mean_difference": -0.0359, "mean_absolute_difference_as_percent_of_the_mean_size": 6.4, "mean_absolute_difference_in_changes_between_members_as_percent_of_their_mean_size": 13.0}, "LDA against r²SCAN+rVV10": {"on_each_member's_sign": {"agree": 7, "disagree": 0}, "on_each_pair's_order": {"agree": 20, "disagree": 0, "too_close_to_tell": 1}, "mean_difference": -0.0593, "mean_absolute_difference_as_percent_of_the_mean_size": 7.7, "mean_absolute_difference_in_changes_between_members_as_percent_of_their_mean_size": 11.8}, "HSE06 against r²SCAN+rVV10": {"on_each_member's_sign": {"agree": 7, "disagree": 0}, "on_each_pair's_order": {"agree": 20, "disagree": 0, "too_close_to_tell": 1}, "mean_difference": 0.0941, "mean_absolute_difference_as_percent_of_the_mean_size": 9.6, "mean_absolute_difference_in_changes_between_members_as_percent_of_their_mean_size": 14.6}}}, {"quantity": "the highest climb to pass the defect, in the harder direction, less the clean wall's barrier, in eV", "methods_and_checks": ["Plane-wave PAW DFT at 0 K in the DFT code. The structures are r²SCAN+rVV10's, and the other methods are single points on those, scaled to their own lattices. These barriers are for a periodic cell, and none has been checked against a measurement. In AlN eight defects' effects on one changed by 100% of their mean size, on average, in a cell of twice the area."], "members": [{"member": "Al in place of Hf paired with a vacancy of O, with a charge of +1", "note": "In 1 of the 6 relaxed structures, which are marked below, a host atom lies over 1 Å from its place in the clean cell, so the defect has changed its form there. Any value that rests on them includes that change, which in so narrow a cell can take in a whole layer of oxygen. Such a layer can be half reversed, so the wall's stated distances are then only nominal, a lower form at one place may have been refused as another's, and one step's barrier isn't like for like with other defects'. From 3 of its places all or part of the flat wall leant or moved, as it relaxed or in the search for lower forms. At its lowest place the wall is partway through a step. Holding it there costs more for a larger area, so the binding depends on the defects' spacing. Switching carries one part of the defect along, and a wall that leaves it behind wasn't calculated.", "r²SCAN+rVV10": 1.267, "r²SCAN": 1.316, "PBEsol": 1.193, "LDA": 1.164, "HSE06": 1.354}, {"member": "Si in place of Hf paired with a vacancy of O, neutral", "note": "Deep in B the defect shifted 1 of the rows beside it by over a third of a reversal. The defect's own distortion blurs where the wall lies, so the wall's places are only numbered, as the bands join them. A wall can slide as it relaxes, and several starts can end as one, so the numbered places needn't be those where it was put, nor evenly spaced. At its lowest place the wall is partway through a step. Holding it there costs more for a larger area, so the binding depends on the defects' spacing. Band 2 has a well on its way. Between its images the highest climbs, upwards and downwards, are 0.32 and 0.63 eV in r²SCAN+rVV10, while the other values count only its top and its ends. Switching carries one part of the defect along, and a wall that leaves it behind wasn't calculated.", "r²SCAN+rVV10": 1.286, "r²SCAN": 1.364, "PBEsol": 1.194, "LDA": 1.141, "HSE06": 1.413}, {"member": "Sr in place of Hf paired with a vacancy of O, neutral", "note": "At 3 of its places the flat wall was no minimum, and all or part of it moved with no barrier. Switching carries one part of the defect along, and a wall that leaves it behind wasn't calculated.", "r²SCAN+rVV10": 1.321, "r²SCAN": 1.381, "PBEsol": 1.245, "LDA": 1.227, "HSE06": 1.459}, {"member": "Ta in place of Hf paired with N in place of O, neutral", "note": "From 1 of its places all or part of the flat wall leant or moved, as it relaxed or in the search for lower forms. Switching carries one part of the defect along, and a wall that leaves it behind wasn't calculated.", "r²SCAN+rVV10": 0.23, "r²SCAN": 0.243, "PBEsol": 0.229, "LDA": 0.218, "HSE06": 0.26}], "agreement": {"margin": 0.02, "all methods": {"on_each_member's_sign": {"agree": 4, "disagree": 0}, "on_each_pair's_order": {"agree": 4, "disagree": 1, "too_close_to_tell": 1}}, "r²SCAN against r²SCAN+rVV10": {"on_each_member's_sign": {"agree": 4, "disagree": 0}, "on_each_pair's_order": {"agree": 4, "disagree": 0, "too_close_to_tell": 2}, "mean_difference": 0.05, "mean_absolute_difference_as_percent_of_the_mean_size": 4.9, "mean_absolute_difference_in_changes_between_members_as_percent_of_their_mean_size": 6.3}, "PBEsol against r²SCAN+rVV10": {"on_each_member's_sign": {"agree": 4, "disagree": 0}, "on_each_pair's_order": {"agree": 5, "disagree": 0, "too_close_to_tell": 1}, "mean_difference": -0.0607, "mean_absolute_difference_as_percent_of_the_mean_size": 5.9, "mean_absolute_difference_in_changes_between_members_as_percent_of_their_mean_size": 8.4}, "LDA against r²SCAN+rVV10": {"on_each_member's_sign": {"agree": 4, "disagree": 0}, "on_each_pair's_order": {"agree": 5, "disagree": 0, "too_close_to_tell": 1}, "mean_difference": -0.0885, "mean_absolute_difference_as_percent_of_the_mean_size": 8.6, "mean_absolute_difference_in_changes_between_members_as_percent_of_their_mean_size": 12.4}, "HSE06 against r²SCAN+rVV10": {"on_each_member's_sign": {"agree": 4, "disagree": 0}, "on_each_pair's_order": {"agree": 5, "disagree": 0, "too_close_to_tell": 1}, "mean_difference": 0.0955, "mean_absolute_difference_as_percent_of_the_mean_size": 9.3, "mean_absolute_difference_in_changes_between_members_as_percent_of_their_mean_size": 11.1}}}]}